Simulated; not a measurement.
{"material": "Fm-3m Yb(111) on P-3m1 Ge₂Sb₂Te₅(0001)", "family": "metals on semiconductors and insulators", "design": {"substrate": "Ge2Sb2Te5", "film": "Yb", "fit": 1}, "method": "One abrupt interface between two stoichiometric slabs in vacuum, at 0 K, with the film strained to the substrate. Indices are on the axes of each space group's standard setting. Each crystal was relaxed beforehand in r²SCAN+rVV10 in VASP. The learned potential PET-MAD ranked its faces and endings, and with D3 chose the arrangement, and but for magnetic metals and some other magnets set the film's thinning and inner displacements and each slab's far face, which DFT holds as they are. r²SCAN+rVV10 in our DFT code (PAW, 480 eV, dipole correction) relaxed up to 6 Å on each side of the interface, and the same atoms of each slab alone, for up to three pairs of endings. The values are those of the pair with the highest work of separation less the cost of its two cuts, which is the potential's less what the bare slabs gain in DFT. Band edges are those of the unstrained bulk crystals in HSE06, plus any spin–orbit shift from r²SCAN in VASP, lined up by the atoms' potentials in each slab's middle, and followed to the interface along any field there.", "check_against_measurements": {"summary": "The barriers were compared with published measurements on 249 pairs, whatever face was measured and with a pair's two barriers related by its measured gap, and were 0.45 eV off for electrons and 0.53 for holes (root mean square), with the largest misses on wide gaps. Their differences between two substrates under one metal beat predicting none, though for electrons only narrowly without the gaps of over 5 eV, but those between two metals on one substrate didn't: they were 0.44 eV off against 0.38, though 70% of those measured at 0.2 eV or more had the right sign. The works were compared with those of 62 pairs, mostly from liquid drops on ceramics or glass and then raised by 28% (the median by which the solid metals' calculated surface energies exceed their liquids' measured surface tensions), and were 0.76 J/m² too high on average, most of all on nitrides, SiC and diamond, and their differences were worse than predicting none (1.04 against 0.54 J/m²). The dipole is unchecked. Where two metals' barriers were calculated to differ by 0.65 eV or more, the measured difference was typically a third of that, so a ranking of metals is the calculation's, and may not hold in real contacts. The 25 electron barriers that were calculated at 0.6 eV or less, with 1.5 eV or more for holes, were 0.5 eV too low on average. About a fifth of the library was added after this comparison: most of its magnets, ordered alloys and semimetals, every crystal of over 24 atoms, and those with Pr, Nd or a noble gas. Eleven electron barriers with those metals, seven of them Cr's, were then 0.77 eV off, or 0.43 without Cr on BN, which was 2.2 eV too low. Three more were stopped unfinished.", "properties": {"electron barrier": {"bar": "missed, with an error in a change of substrate of 0.63 eV, against a bar of 0.40 and 1.31 for predicting no change", "least_change_taken_as_resolved": "0.65 eV"}, "hole barrier": {"bar": "missed, with an error in a change of substrate of 0.80 eV, against a bar of 0.40 and 1.71 for predicting no change", "least_change_taken_as_resolved": "0.8 eV"}}, "failed": {"a barrier's change between two metals on one substrate": "an error of 0.44 eV, against a bar of 0.40 and 0.38 for predicting no change", "work of separation": "an error in a change of 1.04 J/m², against a bar of 0.45 and 0.54 for predicting no change"}}, "warnings": ["Spin–orbit coupling may close or invert Ge₂Sb₂Te₅'s gap, which these edges don't allow for, so they may be out by a few tenths of an eV.", "Ge₂Sb₂Te₅ is a small ordered cell, which stands for a crystal whose mixed atoms are usually disordered. Its gap and band edges may differ from a random one's by a few tenths of an eV.", "Nothing tests how far the two crystals would react in time, or whether this interface could be grown. Other faces, endings or oxygen contents can give very different values."], "caution": "Some of these results are doubtful; see the notes after them.", "substrate": {"formula": "Ge2Sb2Te5", "space_group": "P-3m1", "lattice_lengths_A": [4.243, 4.243, 17.33], "face": "(0001)", "cells_in_the_ending": 1, "outer_planes_before_relaxing": "Te, Sb at 1.7 Å", "on_the_relaxed_bare_face": "each element's outermost atom lies at a depth of 0.0 Å for Te, 1.7 Å for Sb and 5.4 Å for Ge", "hse06_gap_eV": 0.33, "r2scan_rvv10_gap_without_spin_orbit_coupling_eV": 0.37, "spin_orbit_coupling_included": true, "bare_ionisation_energy_eV": 4.66, "bare_electron_affinity_eV": 4.33}, "film": {"formula": "Yb", "space_group": "Fm-3m", "lattice_lengths_A": [5.35, 5.35, 5.35], "face": "(111)", "cells_in_the_ending": 1, "outer_planes_before_relaxing": "Yb, Yb at 3.1 Å", "note": "The lattice lengths are the unstrained crystal's, and the bare levels the strained film's.", "bare_work_function_eV": 2.94}, "fit": "4 cells of Yb(111) on 3 of Ge₂Sb₂Te₅(0001), with [1-10] along [1-100], in 46.8 Å² and 70 atoms; the film is strained by −2.9% and −2.9% in the plane and +0.7% along its normal", "values": {"electron_barrier_eV": -0.26, "hole_barrier_eV": 0.59, "work_of_separation_J_per_m2": 1.38, "shortest_distance_across_A": 2.99, "interface_dipole_eV": -1.13}, "standard_errors": {"electron_barrier_eV": 0.26, "hole_barrier_eV": 0.26, "interface_dipole_eV": 0.26}, "definitions": {"electron_barrier_eV": "The substrate's conduction edge less the Fermi level.", "hole_barrier_eV": "The Fermi level less the substrate's valence edge.", "work_of_separation_J_per_m2": "The energy to part the interface into two relaxed slabs, with the film still strained.", "shortest_distance_across_A": "The shortest distance between an atom of the substrate and one of the film.", "interface_dipole_eV": "How far joining raises the film's levels against the substrate's, from where a common vacuum level puts them.", "standard_errors": "Rough allowances for tied endings, a field in a slab, charge in r²SCAN's bands or a semimetal's gap on the k-mesh. They aren't statistical, and leave out the method's own error."}, "search": ["the learned potential PET-MAD, with D3's dispersion, relaxed 32 placings, and has a work of separation of 1.48 J/m² for this one", "Ge₂Sb₂Te₅ ends, before relaxing and in one cell of its face, in Te, Sb at 1.7 Å", "the potential has no spin, and was given Ca in place of Yb"], "other_endings": [], "bonding": "shortest distance across 2.99 Å (Yb–Te, the film's atom first); contacts within 1.17 times their covalent radii and 0.7 Å of both atoms' shortest: Yb–Te 15.0 per nm² at 2.99–3.15 Å", "structure": {"cell_A": [[0.0, 7.35, 0.0], [-6.365, -3.675, 0.0], [0.0, 0.0, 57.6]], "symbols": "Te Sb Te Ge Te Ge Te Sb Te Te Sb Te Ge Te Ge Te Sb Te Te Sb Te Ge Te Ge Te Sb Te Te Sb Te Ge Te Ge Te Sb Te Te Sb Te Ge Te Ge Te Sb Te Te Sb Te Ge Te Ge Te Sb Te Yb Yb Yb Yb Yb Yb Yb Yb Yb Yb Yb Yb Yb Yb Yb Yb", "substrate_atoms": 54, "positions_from_the_learned_potential_A": [[-2.12, 1.23, 6.87], [-4.24, 0.0, 8.58], [-4.24, 2.45, 10.59], [-2.12, 1.22, 12.25], [-4.24, -0.0, 13.97], [-4.24, 2.45, 15.69], [-2.12, 1.22, 17.35], [-4.24, -0.0, 19.38], [-4.24, 2.45, 21.08], [-2.12, 1.22, 24.19], [-4.24, -0.0, 25.89], [-4.24, 2.45, 27.92], [-2.12, 1.22, 29.58], [-4.24, -0.0, 31.3], [-4.24, 2.45, 33.02], [-2.13, 1.19, 34.93], [-4.23, -0.01, 36.75], [-4.26, 2.45, 38.69], [-4.24, -2.45, 6.87], [-6.36, -3.67, 8.58], [-6.36, -1.22, 10.59], [-4.24, -2.45, 12.25], [0.0, 0.0, 13.97], [0.0, 2.45, 15.69], [-4.24, -2.45, 17.35], [0.0, 0.0, 19.38], [0.0, 2.45, 21.08], [-4.24, -2.45, 24.19], [0.0, 0.0, 25.89], [0.0, 2.45, 27.92], [-4.24, -2.45, 29.58], [0.0, 0.0, 31.3], [0.0, 2.45, 33.02], [-4.22, -2.43, 34.93], [-0.02, 7.34, 36.74], [-0.01, 2.45, 38.67], [-6.36, 1.23, 6.87], [-2.12, 3.68, 8.58], [-2.12, -1.22, 10.59], [-6.36, 1.22, 12.25], [-2.12, 3.67, 13.97], [-2.12, 6.12, 15.69], [-6.36, 1.22, 17.35], [-2.12, 3.67, 19.38], [-2.12, 6.12, 21.08], [-6.36, 1.22, 24.19], [-2.12, 3.67, 25.89], [-2.12, 6.12, 27.92], [-6.36, 1.22, 29.58], [-2.12, 3.67, 31.3], [-2.12, 6.12, 33.02], [-0.04, 4.91, 34.93], [-2.13, 3.69, 36.75], [-2.12, 6.12, 38.63], [-2.13, 2.45, 50.73], [-0.01, 2.45, 47.55], [-1.06, 4.26, 44.39], [-2.13, 2.45, 41.0], [-2.13, -1.23, 50.73], [-0.01, 6.12, 47.55], [-1.05, 0.64, 44.4], [-2.16, -1.21, 41.61], [-5.32, 0.61, 50.73], [-3.2, 0.61, 47.55], [-4.25, 2.45, 44.21], [-5.35, 0.62, 41.0], [-5.32, -3.07, 50.73], [-3.2, 4.28, 47.55], [-4.29, -1.22, 44.4], [-5.33, -3.05, 41.01]], "relaxed_positions_A": [[-2.12, 1.23, 6.87], [-4.24, 0.0, 8.58], [-4.24, 2.45, 10.59], [-2.12, 1.22, 12.25], [-4.24, 0.0, 13.97], [-4.24, 2.45, 15.69], [-2.12, 1.22, 17.35], [-4.24, 0.0, 19.38], [-4.24, 2.45, 21.08], [-2.12, 1.22, 24.19], [-4.24, 0.0, 25.89], [-4.24, 2.45, 27.92], [-2.12, 1.22, 29.58], [-4.24, 0.0, 31.3], [-4.24, 2.45, 33.02], [-2.12, 1.19, 34.77], [-4.24, 0.0, 36.67], [-4.24, 2.45, 38.7], [-4.24, -2.45, 6.87], [-6.36, -3.67, 8.58], [-6.36, -1.22, 10.59], [-4.24, -2.45, 12.25], [0.0, 0.0, 13.97], [0.0, 2.45, 15.69], [-4.24, -2.45, 17.35], [0.0, 0.0, 19.38], [0.0, 2.45, 21.08], [-4.24, -2.45, 24.19], [0.0, 0.0, 25.89], [0.0, 2.45, 27.92], [-4.24, -2.45, 29.58], [0.0, 0.0, 31.3], [0.0, 2.45, 33.02], [-4.22, -2.43, 34.77], [-0.01, 7.34, 36.68], [0.0, 2.44, 38.68], [-6.36, 1.23, 6.87], [-2.12, 3.68, 8.58], [-2.12, -1.22, 10.59], [-6.36, 1.22, 12.25], [-2.12, 3.67, 13.97], [-2.12, 6.12, 15.69], [-6.36, 1.22, 17.35], [-2.12, 3.67, 19.38], [-2.12, 6.12, 21.08], [-6.36, 1.22, 24.19], [-2.12, 3.67, 25.89], [-2.12, 6.12, 27.92], [-6.36, 1.22, 29.58], [-2.12, 3.67, 31.3], [-2.12, 6.12, 33.02], [-0.03, 4.91, 34.76], [-2.13, 3.68, 36.68], [-2.12, 6.12, 38.48], [-2.13, 2.45, 50.26], [-0.01, 2.45, 47.08], [-1.05, 4.26, 44.14], [-2.11, 2.48, 41.02], [-2.13, -1.22, 50.26], [-0.01, 6.13, 47.08], [-1.06, 0.65, 44.14], [-2.13, -1.22, 41.47], [-5.31, 0.61, 50.26], [-3.19, 0.62, 47.08], [-4.25, 2.45, 44.04], [-5.29, 0.59, 41.01], [-5.31, -3.06, 50.26], [-3.19, 4.29, 47.08], [-4.29, -1.23, 44.14], [-5.34, -3.07, 41.02]], "largest_force_eV_per_A": 0.037}, "notes_on_the_results": {"known_limit": "Against measurements of liquid metals on crystals with a gap, this method's works of separation did worse than predicting no change. They are those of ideal, clean faces, and can be many times the measured ones, above all on diamond, SiC and nitrides. ", "warnings": ["The Fermi level has reached r²SCAN's own conduction band, whose carriers hold it back, so the barriers are less sure. The edges are read just behind the relaxed atoms.", "A negative barrier's size isn't reliable, since the edges were corrected after the charge had settled, and the k-mesh misses the band's extremum. It means that there is little or no barrier, and that the other is about the gap."]}, "run_times": ["structure search with the learned potential PET-MAD and D3 (70 atoms): 71 s on 16 vCPUs (Intel Xeon).", "r²SCAN+rVV10 potentials and edges of a bulk crystal in our DFT code (9 atoms): 9 s on 16 vCPUs (AMD EPYC).", "HSE06 band edges of a bulk crystal in our DFT code (9 atoms): 17 s on 16 vCPUs (AMD EPYC).", "r²SCAN+rVV10 relaxation of a slab in our DFT code, 2 runs (16 to 70 atoms): 274 to 4,333 s each on 16 vCPUs (AMD EPYC).", "r²SCAN+rVV10 single point of a slab in our DFT code, 2 runs (16 to 70 atoms): 121 to 4,907 s each on 16 vCPUs (AMD EPYC, Intel Xeon).", "r²SCAN+rVV10 relaxation of a slab in our DFT code (54 atoms): 67 s on 16 vCPUs (AMD EPYC).", "r²SCAN+rVV10 single point of a slab in our DFT code (54 atoms): 109 s on 16 vCPUs (AMD EPYC)."]}